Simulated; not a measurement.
{"formula": "Ba8P5I", "space_group": "I-4", "property": "effective masses", "method": {"name": "r²SCAN+rVV10 without spin–orbit coupling or phonons, as the bare bands' conductivity masses, averaged over each edge's carriers at 300 K", "program": "The DFT code and BoltzTraP2 26.3.1", "known_error": "In our tests against HSE06 with spin–orbit coupling, r²SCAN's mean masses were 8% off for the electrons of 12 semiconductors and 13% off for the holes of nine, which were mostly too light."}, "notes": ["A carrier's mass is the harmonic mean over directions.", "The distance to the next band is the least at one k-point, among the states within 0.1 eV of the edge.", "Spin–orbit coupling on its heavy atoms can change the masses markedly.", "The remaining notes are on the crystal's structure and ground state.", "The gap in r²SCAN+rVV10 is typically 20 to 30% too narrow, by our tests."], "structure": {"cell": {"a": 9.888, "c": 9.789}, "sites": [["Ba", "8g", 0.0642, 0.3072, 0.9324], ["Ba", "8g", 0.082, 0.1621, 0.3118], ["P", "2a", 0, 0, 0], ["P", "8g", 0.1338, 0.2441, 0.6238], ["I", "2c", 0, 0.5, 0.25]], "relaxed_in": "r²SCAN+rVV10", "starting_structure": "a guess, made by putting other elements into another crystal's structure, and relaxing or resizing it with learned potentials"}, "values": {"electron_mass_mₑ": 0.61, "electron_masses_by_direction_mₑ": {"in the ab plane": 1.0, "along c": 0.33}, "electron_density_of_states_mass_mₑ": 0.68, "effective_density_of_conduction_states_at_300_K_per_cm3": 1.4e+19, "conduction_bottom_at": "Γ", "distance_to_the_next_conduction_band_eV": 0.03, "hole_mass_mₑ": 1.1, "hole_masses_by_direction_mₑ": {"in the ab plane": 1.8, "along c": 0.62}, "hole_density_of_states_mass_mₑ": 1.1, "effective_density_of_valence_states_at_300_K_per_cm3": 2.9e+19, "valence_top_at": "Γ", "distance_to_the_next_valence_band_eV": 0.01}, "ground_state": {"method": "r²SCAN+rVV10", "program": "dft", "energy_above_hull_meV_per_atom": 0, "magnetic_order": "none"}, "run_times": {"this_property": ["r²SCAN+rVV10 single point with band energies, 6 runs (14 atoms, 3×3×3 k-mesh): from 13 s (bands at 20 k-points) to 92 s (bands at 320 k-points) on 16 vCPUs, summing to 4.2 min.", "BoltzTraP2, band interpolation and Boltzmann transport (14 atoms, 7 bands, 444 irreducible k-points): 14 s on 4 vCPUs (AMD EPYC).", "Together these used 69 vCPU-minutes."]}}